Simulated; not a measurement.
{"material": "Fm-3m PbSe(100) on Pmc2₁ ScAlN₂(010) [wurtzite (10-10)]", "family": "junctions of semiconductors and insulators", "design": {"substrate": "ScAlN2", "film": "PbSe", "fit": 1}, "method": "One abrupt interface between two stoichiometric slabs in vacuum, at 0 K, with the film strained to the substrate. Indices are on the axes of each space group's standard setting. Each crystal was relaxed beforehand in r²SCAN+rVV10 in VASP. The learned potential PET-MAD ranked its faces and endings, and with D3 chose the arrangement, and but for magnetic metals and some other magnets set the film's thinning and inner displacements and each slab's far face, which DFT holds as they are. r²SCAN+rVV10 in our DFT code (PAW, 480 eV, dipole correction) relaxed up to 6 Å on each side of the interface, and the same atoms of each slab alone, for up to three pairs of endings. The values are those of the pair with the highest work of separation less the cost of its two cuts, which is the potential's less what the bare slabs gain in DFT. Band edges are those of the unstrained bulk crystals in HSE06, plus any spin–orbit shift, lined up by the atoms' potentials in each slab's middle, and followed to the interface along any field there. The spin–orbit shifts of PbSe are HSE06's own, on that build. They're how far the whole zone's edges move, against the mean potential, when the coupling is turned on.", "check_against_measurements": {"summary": "The valence offsets were compared with published measurements on 103 pairs, whatever face was measured, and the conduction offsets on 40, many of them derived from measured gaps. They were 0.91 and 0.93 eV off (root mean square). Half of the valence offsets were within 0.38 eV, but 19 missed by over 1 eV, and the worst by 3.9 eV. Sorted afterwards, those with a face that is said to be made neutral by a partly filled plane, or with a warning of a field, did no better than predicting no change, and those with a gap of over 6 eV were about 1.2 eV off. The work and the dipole are unchecked. About a fifth of the library was added after this comparison: most of its magnets, ordered alloys and semimetals, every crystal of over 24 atoms, and those with Pr, Nd or a noble gas.", "properties": {"valence offset": {"bar": "missed, with a mean error in a change of 0.92 eV, against a bar of 0.35 and 1.76 for predicting no change", "least_change_taken_as_resolved": "0.95 eV"}, "conduction offset": {"bar": "missed, with a mean error in a change of 0.70 eV, against a bar of 0.35 and 1.42 for predicting no change", "least_change_taken_as_resolved": "0.95 eV"}}}, "known_limit": "Our DFT code often warns that a k-mesh, which is shifted off Γ, lacks the crystal's symmetry. For 107 bulk crystals with that warning, the HSE06 gaps were within 0.1 eV of VASP's. Its effect on the slabs is untested.", "warnings": ["Under this face, ScAlN₂'s ordered cell has planes with unlike shares of Sc and Al, where a random alloy's are alike. So its bare levels and the values belong to this ordering and ending, and needn't be the alloy's.", "ScAlN₂ is a small ordered cell, which stands for a crystal whose mixed atoms are usually disordered. Its gap and band edges may differ from a random one's by a few tenths of an eV.", "Nothing tests how far the two crystals would react in time, or whether this interface could be grown. Other faces, endings or oxygen contents can give very different values."], "caution": "Some of these results are doubtful; see the notes after them.", "substrate": {"formula": "ScAlN2", "space_group": "Pmc2_1", "lattice_lengths_A": [3.322, 5.916, 4.934], "face": "(010)", "cells_in_the_ending": 1, "outer_planes_before_relaxing": "ScN, AlN at 1.0 Å, AlN at 2.8 Å", "on_the_relaxed_bare_face": "each element's outermost atom lies at a depth of 0.0 Å for Sc, 0.0 Å for N and 0.9 Å for Al", "hse06_gap_eV": 4.21, "r2scan_rvv10_gap_without_spin_orbit_coupling_eV": 3.37, "spin_orbit_coupling_included": false, "bare_ionisation_energy_eV": 4.51, "bare_electron_affinity_eV": 0.3}, "film": {"formula": "PbSe", "space_group": "Fm-3m", "lattice_lengths_A": [6.145, 6.145, 6.145], "face": "(100)", "cells_in_the_ending": 1, "outer_planes_before_relaxing": "PbSe, PbSe at 3.1 Å", "on_the_relaxed_bare_face": "each element's outermost atom lies at a depth of 0.0 Å for Se and 0.1 Å for Pb", "note": "The lattice lengths are the unstrained crystal's, and the bare levels the strained film's.", "hse06_gap_eV": 0.15, "r2scan_rvv10_gap_without_spin_orbit_coupling_eV": 0.57, "spin_orbit_coupling_included": true, "bare_ionisation_energy_eV": 4.6, "bare_electron_affinity_eV": 4.45}, "fit": "5 cells of PbSe(100) on 6 of ScAlN₂(010), with [031] along [001], in 98.3 Å² and 272 atoms; the film is strained by +2.6% and +1.6% in the plane and −0.4% along its normal", "values": {"valence_offset_eV": 1.25, "conduction_offset_eV": -2.81, "work_of_separation_J_per_m2": 1.24, "shortest_distance_across_A": 2.37, "interface_dipole_eV": 1.34, "alignment": "straddling (type I), with the lower conduction edge in PbSe and the higher valence edge in PbSe"}, "standard_errors": {}, "definitions": {"valence_offset_eV": "The film's valence edge less the substrate's.", "conduction_offset_eV": "The film's conduction edge less the substrate's.", "work_of_separation_J_per_m2": "The energy to part the interface into two relaxed slabs, with the film still strained.", "shortest_distance_across_A": "The shortest distance between an atom of the substrate and one of the film.", "interface_dipole_eV": "How far joining raises the film's levels against the substrate's, from where a common vacuum level puts them."}, "search": ["the learned potential PET-MAD, with D3's dispersion, relaxed 32 placings, and has a work of separation of 1.28 J/m² for this one", "ScAlN₂ ends, before relaxing and in one cell of its face, in ScN, AlN at 1.0 Å, AlN at 2.8 Å", "PbSe ends, before relaxing and in one cell of its face, in PbSe, PbSe at 3.1 Å", "ScAlN₂'s indices are on its ordered cell's axes, and its (010) is the (10-10) face of its parent wurtzite"], "other_endings": [], "bonding": "shortest distance across 2.37 Å (Pb–N, the film's atom first); contacts within 1.17 times their covalent radii and 0.7 Å of both atoms' shortest: Pb–N 4.1 per nm² at 2.37–2.47 Å, Se–Sc 7.1 per nm² at 2.70–3.26 Å, Pb–Sc 1.0 per nm² at 3.35 Å", "structure": {"cell_A": [[0.0, 9.868, 0.0], [-9.965, 0.0, 0.0], [0.0, 0.0, 60.48]], "symbols": "Sc N Al N N Al N Sc Sc N Al N N Al N Sc Sc N Al N N Al N Sc Sc N Al N N Al N Sc Sc N Al N N Al N Sc Sc N Al N N Al N Sc Sc N Al N N Al N Sc Sc N Al N N Al N Sc Sc N Al N N Al N Sc Sc N Al N N Al N Sc Sc N Al N N Al N Sc Sc N Al N N Al N Sc Sc N Al N N Al N Sc Sc N Al N N Al N Sc Sc N Al N N Al N Sc Sc N Al N N Al N Sc Sc N Al N N Al N Sc Sc N Al N N Al N Sc Sc N Al N N Al N Sc Sc N Al N N Al N Sc Sc N Al N N Al N Sc Sc N Al N N Al N Sc Sc N Al N N Al N Sc Sc N Al N N Al N Sc Pb Se Pb Se Pb Se Pb Se Pb Se Pb Se Pb Se Pb Se Pb Se Pb Se Pb Se Pb Se Pb Se Pb Se Pb Se Pb Se Pb Se Pb Se Pb Se Pb Se Pb Se Pb Se Pb Se Pb Se Pb Se Pb Se Pb Se Pb Se Pb Se Pb Se Pb Se Pb Se Pb Se Pb Se Pb Se Pb Se Pb Se Pb Se Pb Se Pb Se", "substrate_atoms": 192, "positions_from_the_learned_potential_A": [[-6.65, 9.84, 7.45], [-6.65, 2.86, 7.47], [-4.99, 2.43, 8.31], [-4.99, 0.51, 8.46], [-4.99, 2.97, 10.13], [-4.99, 4.84, 10.25], [-6.65, 0.31, 11.15], [-6.65, 2.47, 11.2], [-6.64, 0.0, 13.27], [-6.64, 2.77, 13.31], [-4.98, 2.38, 14.24], [-4.98, 0.5, 14.36], [-4.98, 2.96, 16.01], [-4.98, 4.84, 16.13], [-6.64, 0.31, 17.06], [-6.64, 2.47, 17.11], [-6.64, 0.0, 19.18], [-6.64, 2.77, 19.23], [-4.98, 2.38, 20.16], [-4.98, 0.5, 20.28], [-4.98, 2.96, 21.93], [-4.98, 4.84, 22.05], [-6.64, 0.31, 22.97], [-6.64, 2.47, 23.02], [-6.65, 9.86, 25.07], [-6.65, 2.78, 25.13], [-4.99, 2.39, 26.04], [-5.0, 0.51, 26.12], [-4.98, 2.98, 27.82], [-4.96, 4.88, 27.93], [-6.61, 0.43, 28.88], [-6.61, 2.62, 28.98], [-6.65, 4.9, 7.45], [-6.65, 7.8, 7.47], [-4.99, 7.37, 8.31], [-4.99, 5.45, 8.46], [-4.99, 7.9, 10.13], [-4.99, 9.78, 10.25], [-6.65, 5.24, 11.15], [-6.65, 7.41, 11.2], [-6.64, 4.94, 13.27], [-6.64, 7.71, 13.31], [-4.98, 7.31, 14.24], [-4.98, 5.43, 14.36], [-4.98, 7.9, 16.01], [-4.98, 9.78, 16.13], [-6.64, 5.24, 17.06], [-6.64, 7.4, 17.11], [-6.64, 4.94, 19.18], [-6.64, 7.71, 19.23], [-4.98, 7.31, 20.16], [-4.98, 5.43, 20.28], [-4.98, 7.9, 21.93], [-4.98, 9.78, 22.05], [-6.64, 5.24, 22.97], [-6.64, 7.4, 23.02], [-6.64, 4.93, 25.07], [-6.64, 7.7, 25.12], [-4.99, 7.31, 26.06], [-4.98, 5.44, 26.15], [-5.06, 7.92, 27.83], [-5.03, 9.81, 27.9], [-6.65, 5.2, 28.84], [-6.68, 7.3, 28.91], [-3.33, 9.84, 7.45], [-3.33, 2.86, 7.47], [-1.67, 2.43, 8.31], [-1.67, 0.51, 8.46], [-1.67, 2.97, 10.13], [-1.67, 4.84, 10.25], [-3.33, 0.31, 11.15], [-3.33, 2.47, 11.2], [-3.32, 0.0, 13.27], [-3.32, 2.77, 13.31], [-1.66, 2.38, 14.24], [-1.66, 0.5, 14.36], [-1.66, 2.96, 16.01], [-1.66, 4.84, 16.13], [-3.32, 0.31, 17.06], [-3.32, 2.47, 17.11], [-3.32, 0.0, 19.18], [-3.32, 2.77, 19.23], [-1.66, 2.38, 20.16], [-1.66, 0.5, 20.28], [-1.66, 2.96, 21.93], [-1.66, 4.84, 22.05], [-3.32, 0.31, 22.97], [-3.32, 2.47, 23.02], [-3.31, 0.01, 25.08], [-3.32, 2.79, 25.15], [-1.67, 2.42, 26.1], [-1.64, 0.54, 26.13], [-1.7, 2.98, 27.95], [-1.72, 4.88, 28.08], [-3.32, 0.26, 28.67], [-3.4, 2.28, 28.91], [-3.33, 4.9, 7.45], [-3.33, 7.8, 7.47], [-1.67, 7.37, 8.31], [-1.67, 5.45, 8.46], [-1.67, 7.9, 10.13], [-1.67, 9.78, 10.25], [-3.33, 5.24, 11.15], [-3.33, 7.41, 11.2], [-3.32, 4.94, 13.27], [-3.32, 7.71, 13.31], [-1.66, 7.31, 14.24], [-1.66, 5.43, 14.36], [-1.66, 7.9, 16.01], [-1.66, 9.78, 16.13], [-3.32, 5.24, 17.06], [-3.32, 7.4, 17.11], [-3.32, 4.94, 19.18], [-3.32, 7.71, 19.23], [-1.66, 7.31, 20.16], [-1.66, 5.43, 20.28], [-1.66, 7.9, 21.93], [-1.66, 9.78, 22.05], [-3.32, 5.24, 22.97], [-3.32, 7.4, 23.02], [-3.31, 4.94, 25.1], [-3.31, 7.7, 25.16], [-1.66, 7.28, 26.07], [-1.67, 5.4, 26.26], [-1.61, 7.9, 27.83], [-1.65, 9.79, 27.87], [-3.41, 5.47, 28.9], [-3.34, 7.69, 28.89], [-0.01, 9.84, 7.45], [-0.01, 2.86, 7.47], [-8.31, 2.43, 8.31], [-8.31, 0.51, 8.46], [-8.31, 2.97, 10.13], [-8.31, 4.84, 10.25], [-0.0, 0.31, 11.15], [-0.0, 2.47, 11.2], [0.0, 0.0, 13.27], [0.0, 2.77, 13.31], [-8.3, 2.38, 14.24], [-8.3, 0.5, 14.36], [-8.3, 2.96, 16.01], [-8.3, 4.84, 16.13], [0.0, 0.31, 17.06], [0.0, 2.47, 17.11], [0.0, 0.0, 19.18], [0.0, 2.77, 19.23], [-8.3, 2.38, 20.16], [-8.3, 0.5, 20.28], [-8.3, 2.96, 21.93], [-8.3, 4.84, 22.05], [0.0, 0.31, 22.97], [0.0, 2.47, 23.02], [-9.95, 0.0, 25.08], [-0.0, 2.79, 25.16], [-8.3, 2.37, 26.04], [-8.3, 0.5, 26.18], [-8.29, 2.95, 27.82], [-8.28, 4.83, 27.9], [-0.01, 0.3, 28.81], [-9.91, 2.44, 28.89], [-0.01, 4.9, 7.45], [-0.01, 7.8, 7.47], [-8.31, 7.37, 8.31], [-8.31, 5.45, 8.46], [-8.31, 7.9, 10.13], [-8.31, 9.78, 10.25], [-0.0, 5.24, 11.15], [-0.0, 7.41, 11.2], [0.0, 4.94, 13.27], [0.0, 7.71, 13.31], [-8.3, 7.31, 14.24], [-8.3, 5.43, 14.36], [-8.3, 7.9, 16.01], [-8.3, 9.78, 16.13], [0.0, 5.24, 17.06], [0.0, 7.4, 17.11], [0.0, 4.94, 19.18], [0.0, 7.71, 19.23], [-8.3, 7.31, 20.16], [-8.3, 5.43, 20.28], [-8.3, 7.9, 21.93], [-8.3, 9.78, 22.05], [0.0, 5.24, 22.97], [0.0, 7.4, 23.02], [-0.02, 4.94, 25.1], [-0.01, 7.69, 25.14], [-8.29, 7.31, 26.02], [-8.31, 5.43, 26.14], [-8.26, 7.91, 27.78], [-8.25, 9.81, 27.97], [-9.89, 5.25, 28.89], [-9.88, 7.37, 28.84], [-3.57, 9.17, 53.0], [-6.54, 0.28, 53.03], [-6.55, 0.29, 50.15], [-3.56, 9.17, 50.14], [-3.57, 9.18, 46.93], [-6.56, 0.3, 46.93], [-6.56, 0.3, 43.87], [-3.57, 9.18, 43.87], [-3.57, 9.18, 40.81], [-6.56, 0.3, 40.81], [-6.56, 0.3, 37.75], [-3.57, 9.18, 37.75], [-3.5, 8.86, 34.45], [-6.62, 0.33, 34.76], [-6.25, 0.11, 31.25], [-3.69, 8.42, 31.48], [-9.55, 1.28, 53.0], [-2.56, 2.26, 53.03], [-2.56, 2.27, 50.15], [-9.54, 1.28, 50.14], [-9.55, 1.29, 46.93], [-2.57, 2.27, 46.93], [-2.57, 2.27, 43.87], [-9.55, 1.29, 43.87], [-9.55, 1.29, 40.81], [-2.57, 2.27, 40.81], [-2.57, 2.27, 37.75], [-9.55, 1.29, 37.75], [-9.32, 1.33, 34.8], [-2.67, 2.28, 34.77], [-2.14, 2.46, 32.12], [-8.71, 2.1, 31.39], [-1.58, 5.22, 53.0], [-4.55, 6.2, 53.03], [-4.56, 6.21, 50.15], [-1.57, 5.23, 50.14], [-1.57, 5.23, 46.93], [-4.56, 6.22, 46.93], [-4.56, 6.22, 43.87], [-1.57, 5.23, 43.87], [-1.57, 5.23, 40.81], [-4.56, 6.22, 40.81], [-4.56, 6.22, 37.75], [-1.57, 5.23, 37.75], [-1.49, 5.37, 34.79], [-4.63, 6.16, 34.77], [-4.4, 5.55, 31.08], [-1.69, 5.18, 31.93], [-7.56, 7.2, 53.0], [-0.56, 8.18, 53.03], [-0.57, 8.19, 50.15], [-7.55, 7.2, 50.14], [-7.55, 7.21, 46.93], [-0.58, 8.19, 46.93], [-0.58, 8.19, 43.87], [-7.55, 7.21, 43.87], [-7.55, 7.21, 40.81], [-0.58, 8.19, 40.81], [-0.58, 8.19, 37.75], [-7.55, 7.21, 37.75], [-7.54, 7.18, 34.78], [-0.6, 8.24, 34.72], [-0.4, 9.71, 31.08], [-8.28, 7.76, 31.19], [-5.57, 3.25, 53.0], [-8.54, 4.23, 53.03], [-8.54, 4.24, 50.15], [-5.56, 3.25, 50.14], [-5.56, 3.26, 46.93], [-8.55, 4.25, 46.93], [-8.55, 4.25, 43.87], [-5.56, 3.26, 43.87], [-5.56, 3.26, 40.81], [-8.55, 4.25, 40.81], [-8.55, 4.25, 37.75], [-5.56, 3.26, 37.75], [-5.59, 3.2, 34.75], [-8.56, 4.31, 34.77], [-8.92, 4.99, 31.11], [-4.86, 2.64, 31.28]], "relaxed_positions_A": [[-6.65, 9.84, 7.45], [-6.65, 2.86, 7.47], [-4.99, 2.43, 8.31], [-4.99, 0.51, 8.46], [-4.99, 2.97, 10.13], [-4.99, 4.84, 10.25], [-6.65, 0.31, 11.15], [-6.65, 2.47, 11.2], [-6.64, 0.0, 13.27], [-6.64, 2.77, 13.31], [-4.98, 2.38, 14.24], [-4.98, 0.5, 14.36], [-4.98, 2.96, 16.01], [-4.98, 4.84, 16.13], [-6.64, 0.31, 17.06], [-6.64, 2.47, 17.11], [-6.64, 0.0, 19.18], [-6.64, 2.77, 19.23], [-4.98, 2.38, 20.16], [-4.98, 0.5, 20.28], [-4.98, 2.96, 21.93], [-4.98, 4.84, 22.05], [-6.64, 0.31, 22.97], [-6.64, 2.47, 23.02], [-6.66, 9.86, 25.08], [-6.65, 2.78, 25.13], [-4.99, 2.38, 26.05], [-5.01, 0.5, 26.12], [-4.99, 2.96, 27.83], [-4.98, 4.87, 27.95], [-6.62, 0.41, 28.87], [-6.62, 2.56, 28.99], [-6.65, 4.9, 7.45], [-6.65, 7.8, 7.47], [-4.99, 7.37, 8.31], [-4.99, 5.45, 8.46], [-4.99, 7.9, 10.13], [-4.99, 9.78, 10.25], [-6.65, 5.24, 11.15], [-6.65, 7.41, 11.2], [-6.64, 4.94, 13.27], [-6.64, 7.71, 13.31], [-4.98, 7.31, 14.24], [-4.98, 5.43, 14.36], [-4.98, 7.9, 16.01], [-4.98, 9.78, 16.13], [-6.64, 5.24, 17.06], [-6.64, 7.4, 17.11], [-6.64, 4.94, 19.18], [-6.64, 7.71, 19.23], [-4.98, 7.31, 20.16], [-4.98, 5.43, 20.28], [-4.98, 7.9, 21.93], [-4.98, 9.78, 22.05], [-6.64, 5.24, 22.97], [-6.64, 7.4, 23.02], [-6.64, 4.93, 25.08], [-6.64, 7.7, 25.12], [-4.99, 7.31, 26.06], [-4.98, 5.43, 26.16], [-5.05, 7.92, 27.83], [-5.02, 9.81, 27.91], [-6.66, 5.24, 28.83], [-6.68, 7.32, 28.93], [-3.33, 9.84, 7.45], [-3.33, 2.86, 7.47], [-1.67, 2.43, 8.31], [-1.67, 0.51, 8.46], [-1.67, 2.97, 10.13], [-1.67, 4.84, 10.25], [-3.33, 0.31, 11.15], [-3.33, 2.47, 11.2], [-3.32, 0.0, 13.27], [-3.32, 2.77, 13.31], [-1.66, 2.38, 14.24], [-1.66, 0.5, 14.36], [-1.66, 2.96, 16.01], [-1.66, 4.84, 16.13], [-3.32, 0.31, 17.06], [-3.32, 2.47, 17.11], [-3.32, 0.0, 19.18], [-3.32, 2.77, 19.23], [-1.66, 2.38, 20.16], [-1.66, 0.5, 20.28], [-1.66, 2.96, 21.93], [-1.66, 4.84, 22.05], [-3.32, 0.31, 22.97], [-3.32, 2.47, 23.02], [-3.32, 0.01, 25.09], [-3.32, 2.79, 25.15], [-1.67, 2.41, 26.11], [-1.64, 0.53, 26.13], [-1.69, 2.97, 27.94], [-1.72, 4.88, 28.08], [-3.32, 0.3, 28.65], [-3.4, 2.3, 28.93], [-3.33, 4.9, 7.45], [-3.33, 7.8, 7.47], [-1.67, 7.37, 8.31], [-1.67, 5.45, 8.46], [-1.67, 7.9, 10.13], [-1.67, 9.78, 10.25], [-3.33, 5.24, 11.15], [-3.33, 7.41, 11.2], [-3.32, 4.94, 13.27], [-3.32, 7.71, 13.31], [-1.66, 7.31, 14.24], [-1.66, 5.43, 14.36], [-1.66, 7.9, 16.01], [-1.66, 9.78, 16.13], [-3.32, 5.24, 17.06], [-3.32, 7.4, 17.11], [-3.32, 4.94, 19.18], [-3.32, 7.71, 19.23], [-1.66, 7.31, 20.16], [-1.66, 5.43, 20.28], [-1.66, 7.9, 21.93], [-1.66, 9.78, 22.05], [-3.32, 5.24, 22.97], [-3.32, 7.4, 23.02], [-3.31, 4.94, 25.11], [-3.31, 7.71, 25.15], [-1.66, 7.28, 26.08], [-1.67, 5.4, 26.25], [-1.6, 7.9, 27.84], [-1.66, 9.79, 27.88], [-3.41, 5.46, 28.88], [-3.34, 7.65, 28.89], [-0.01, 9.84, 7.45], [-0.01, 2.86, 7.47], [-8.31, 2.43, 8.31], [-8.31, 0.51, 8.46], [-8.31, 2.97, 10.13], [-8.31, 4.84, 10.25], [-0.0, 0.31, 11.15], [-0.0, 2.47, 11.2], [0.0, 0.0, 13.27], [0.0, 2.77, 13.31], [-8.3, 2.38, 14.24], [-8.3, 0.5, 14.36], [-8.3, 2.96, 16.01], [-8.3, 4.84, 16.13], [0.0, 0.31, 17.06], [0.0, 2.47, 17.11], [0.0, 0.0, 19.18], [0.0, 2.77, 19.23], [-8.3, 2.38, 20.16], [-8.3, 0.5, 20.28], [-8.3, 2.96, 21.93], [-8.3, 4.84, 22.05], [0.0, 0.31, 22.97], [0.0, 2.47, 23.02], [-9.95, -0.0, 25.09], [-0.0, 2.79, 25.15], [-8.3, 2.37, 26.06], [-8.3, 0.49, 26.19], [-8.3, 2.94, 27.84], [-8.28, 4.83, 27.91], [-0.02, 0.31, 28.81], [-9.93, 2.44, 28.93], [-0.01, 4.9, 7.45], [-0.01, 7.8, 7.47], [-8.31, 7.37, 8.31], [-8.31, 5.45, 8.46], [-8.31, 7.9, 10.13], [-8.31, 9.78, 10.25], [-0.0, 5.24, 11.15], [-0.0, 7.41, 11.2], [0.0, 4.94, 13.27], [0.0, 7.71, 13.31], [-8.3, 7.31, 14.24], [-8.3, 5.43, 14.36], [-8.3, 7.9, 16.01], [-8.3, 9.78, 16.13], [0.0, 5.24, 17.06], [0.0, 7.4, 17.11], [0.0, 4.94, 19.18], [0.0, 7.71, 19.23], [-8.3, 7.31, 20.16], [-8.3, 5.43, 20.28], [-8.3, 7.9, 21.93], [-8.3, 9.78, 22.05], [0.0, 5.24, 22.97], [0.0, 7.4, 23.02], [-0.02, 4.94, 25.1], [-0.01, 7.7, 25.14], [-8.3, 7.3, 26.03], [-8.31, 5.42, 26.15], [-8.27, 7.89, 27.8], [-8.26, 9.79, 27.98], [-9.89, 5.26, 28.87], [-9.89, 7.37, 28.88], [-3.56, 9.14, 52.96], [-6.53, 0.25, 52.99], [-6.53, 0.26, 50.12], [-3.55, 9.14, 50.1], [-3.55, 9.15, 46.9], [-6.54, 0.27, 46.9], [-6.54, 0.27, 43.84], [-3.55, 9.15, 43.84], [-3.55, 9.15, 40.78], [-6.54, 0.27, 40.78], [-6.54, 0.27, 37.72], [-3.55, 9.15, 37.72], [-3.49, 8.92, 34.56], [-6.58, 0.28, 34.72], [-6.23, 0.08, 31.28], [-3.7, 8.4, 31.46], [-9.54, 1.25, 52.96], [-2.54, 2.23, 52.99], [-2.55, 2.24, 50.12], [-9.53, 1.25, 50.1], [-9.53, 1.26, 46.9], [-2.55, 2.24, 46.9], [-2.55, 2.24, 43.84], [-9.53, 1.26, 43.84], [-9.53, 1.26, 40.78], [-2.55, 2.24, 40.78], [-2.55, 2.24, 37.72], [-9.53, 1.26, 37.72], [-9.32, 1.3, 34.76], [-2.63, 2.21, 34.72], [-2.17, 2.4, 32.05], [-8.73, 2.07, 31.43], [-1.56, 5.19, 52.96], [-4.53, 6.17, 52.99], [-4.54, 6.18, 50.12], [-1.55, 5.19, 50.1], [-1.56, 5.2, 46.9], [-4.55, 6.19, 46.9], [-4.55, 6.19, 43.84], [-1.56, 5.2, 43.84], [-1.56, 5.2, 40.78], [-4.55, 6.19, 40.78], [-4.55, 6.19, 37.72], [-1.56, 5.2, 37.72], [-1.45, 5.37, 34.76], [-4.63, 6.14, 34.72], [-4.38, 5.56, 31.11], [-1.66, 5.11, 31.88], [-7.54, 7.17, 52.96], [-0.55, 8.15, 52.99], [-0.55, 8.16, 50.12], [-7.53, 7.17, 50.1], [-7.54, 7.18, 46.9], [-0.56, 8.16, 46.9], [-0.56, 8.16, 43.84], [-7.54, 7.18, 43.84], [-7.54, 7.18, 40.78], [-0.56, 8.16, 40.78], [-0.56, 8.16, 37.72], [-7.54, 7.18, 37.72], [-7.49, 7.18, 34.76], [-0.59, 8.22, 34.67], [-0.42, 9.68, 31.1], [-8.27, 7.75, 31.21], [-5.55, 3.22, 52.96], [-8.52, 4.2, 52.99], [-8.53, 4.21, 50.12], [-5.54, 3.22, 50.1], [-5.54, 3.23, 46.9], [-8.53, 4.22, 46.9], [-8.53, 4.22, 43.84], [-5.54, 3.23, 43.84], [-5.54, 3.23, 40.78], [-8.53, 4.22, 40.78], [-8.53, 4.22, 37.72], [-5.54, 3.23, 37.72], [-5.6, 3.23, 34.73], [-8.54, 4.28, 34.71], [-8.87, 4.98, 31.1], [-4.92, 2.66, 31.31]], "largest_force_eV_per_A": 0.046}, "notes_on_the_results": {"warnings": ["Spin–orbit coupling may close or invert PbSe's gap, so its edges may be out by a few tenths of an eV.", "The joined cell has rearranged, moving an atom of Pb in PbSe by 1.6 Å, and another search could end elsewhere.", "The comparison with measurements had no search of the whole zone, and took every spin–orbit shift from r²SCAN, so it doesn't test how the edges of PbSe are found here."]}, "run_times": ["structure search with the learned potential PET-MAD and D3 (272 atoms): 550 s on 16 vCPUs (AMD EPYC).", "r²SCAN+rVV10 potentials and edges of a bulk crystal in our DFT code, 2 runs (2 to 8 atoms): 4 s each on 16 vCPUs (AMD EPYC).", "HSE06 band edges of a bulk crystal in our DFT code, 2 runs (2 to 8 atoms): 5 to 6 s each on 16 vCPUs (AMD EPYC).", "r²SCAN+rVV10 relaxation of a slab in our DFT code, 3 runs (80 to 272 atoms): 116 to 2,370 s each on 16 vCPUs (AMD EPYC).", "r²SCAN+rVV10 single point of a slab in our DFT code, 3 runs (80 to 272 atoms): 52 to 406 s each on 16 vCPUs (AMD EPYC, Intel Xeon).", "HSE06 band edges of ScAlN₂, at listed points and over the zone, in our DFT code (8 atoms): 7 s on 16 vCPUs (Intel Xeon).", "HSE06 band edges of PbSe, at listed points and over the zone, in our DFT code (2 atoms): 9 s on 16 vCPUs (Intel Xeon).", "HSE06 band edges of PbSe over the zone, without and with spin–orbit coupling, each started from r²SCAN, in our DFT code (2 atoms): 41 s on 16 vCPUs (Intel Xeon)."]}